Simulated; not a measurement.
{"reaction": "MoF5 + H → MoF4 + HF", "what": "Abstraction in the gas: H takes F from Mo.", "about": "One reaction of two uncharged molecules in the gas. The first is a precursor for atomic layer or chemical vapour deposition, a fragment of one or the product of its earlier exchanges, and the other a co-reactant, etchant, by-product or radical that it may meet. Such reactions run where doses overlap, and are only analogues of those on a surface. The reaction was listed by rule, so the same pair may react faster in another way, and its molecules may never have been made. Each is taken as a monomer, though some, such as BH3 and many of Al's, dimerise. Formulas show which atoms are joined, and no multiple bonds.", "method": {"program": "PySCF 2.15.1, in Gaussian basis sets with density fitting. Elements beyond Kr have scalar-relativistic core potentials, and lighter ones no relativity.", "search": "The learned potential OrbMol-v2 searched each molecule's shapes, conformers and spins. It sought the path from random guesses with the bonds half made, and by drawing the free molecules together, and followed each saddle down on both sides. Isomers of one complex are taken to interconvert freely.", "structures": "The lowest few forms of each molecule and the lowest path's saddles were relaxed in ωB97X-D3(BJ), in def2-TZVP with def2-SVP on C and H. So were that path's intermediates, and the reactants' complex and the deepest one where the potential binds them by over 34 kJ/mol, in one whole spin. That functional also gave the harmonic vibrations (by finite differences), the dipoles, the Mayer bond orders and the Hirshfeld charges, whose free atoms are spherical, spin-restricted Hartree–Fock ones.", "energies": "Single points on those structures in def2-TZVPD, with no counterpoise correction. ωB97M-V is the main method, and each molecule has the spin that is lowest in it. Open shells are unrestricted, and so is a singlet saddle, pair's complex or molecule with a partly filled d shell, where ωB97X-D3(BJ) finds that lower. Those states were tested for stability only in that functional, from which the others start. The d⁰ molecules of Cr, Ru and Os were tested too, unless a doubt says otherwise, but are taken as open shells only where all four functionals prefer that by 8 kJ/mol or more, since exact exchange favours it. Other singlet molecules are restricted and untested. r²SCAN has no exact exchange, and usually puts barriers too low. Spin–orbit coupling is left out, but for the levels of free O, OH and halogen atoms, which are from separate first-order PBE0 runs in our DFT code.", "CCSD(T)": "On restricted Hartree–Fock orbitals with a frozen core, in def2-TZVPP, plus MP2's change on going to def2-QZVPP. It isn't extrapolated to a complete basis. Transition metals' outer s and p shells, and the d shells of Ga to Br and In to I, are correlated in these valence bases with no counterpoise correction, which overbinds their saddles and complexes (by up to 26 kJ/mol, or 39%, in a few tests in MP2).", "thermal_terms": "Ideal gases at 1 bar, of rigid rotors with unscaled harmonic vibrations, each in one conformer. The entropy of modes under about 100 cm⁻¹ is damped by Grimme's formula. All the methods share these terms.", "rates": "Transition-state theory from the free reactants over each saddle, with Eckart's tunnelling. That is in series with their meeting, as hard spheres 5 Å across, and with the products' parting, by detailed balance with such a meeting (or for a single product, with its falling apart at kT/h). They're forward rates, in the limit of high pressure, with any complex in a steady state. An error of 10 kJ/mol changes one eightfold at 300 °C. The shared entropies' error can be tenfold too, and isn't in the spread."}, "known_errors": ["Against measurements on small molecules, ωB97M-V missed three of our five marks. Its reaction enthalpies are off by 7 kJ/mol on average (8%) in 27 cases with no transition metal, which passed, and by 20 (24%) in 14 with one, which missed. Its 16 rates of abstraction are off threefold on average, which passed. Its 12 other rates are off twentyfold, and their changes between like cases by 106%, which missed. The worst are its only two of transition metals: Ti(NMe2)4 with NH3 is ten million times too slow, for no known reason, and Fe(CO)4 with H2, which changes spin, 20,000 times too fast. Its 20 activation energies are off by 7 kJ/mol (42%), which missed. In that order CCSD(T), which lacks that Ti case, is off by 6%, 16%, elevenfold, eightfold and 21%. Four more cases have no calculated rate. Nearly all the rates are of silanes and germanes, and none is of Mo, W, Ru, Rh or Ir, nor of an exchange between centres, a silylation, an addition to an oxo or a transfer of O.", "In 47 random cases with a rate, most of them small, a separate search from other random starts gave one over ten times higher in 1 (2%), by 300,000 times, and over ten times lower in 2.", "DFT refines only the potential's lowest saddle for a stage, unless that fails. "], "molecules": {"MoF5": {"spin": "doublet", "reacting_bonds": ["Mo–F 1.81 Å, order 0.96"], "charges_e": ["Mo +1.08"], "dipole_D": 0.73, "symmetry_number": 2}, "H": {"spin": "doublet", "dipole_D": 0.0, "symmetry_number": 1}, "MoF4": {"spin": "triplet", "other_spins_over_it_kJ_mol": {"singlet, as one determinant that mixes spins (⟨S²⟩ is 0.99 in ωB97M-V), so the pure spin's gap can be twice this": {"ωB97M-V": 38.1, "PW6B95-D3(BJ)": 38.0, "PBE0-D3(BJ)": 41.0, "r²SCAN-D4": 48.9}}, "charges_e": ["Mo +1.01"], "dipole_D": 0.02, "symmetry_number": 12}, "HF": {"spin": "singlet", "reacting_bonds": ["H–F 0.93 Å, order 0.97"], "dipole_D": 1.9, "symmetry_number": 1}}, "reaction_enthalpy_at_298_K_kJ_mol": {"ωB97M-V": -181.2, "PW6B95-D3(BJ)": -176.1, "PBE0-D3(BJ)": -168.1, "r²SCAN-D4": -127.6, "CCSD(T)": -180.0, "range": "53.6 kJ/mol, 32% of their mean size", "signs": "agree"}, "of_which_zero_point_kJ_mol": 15.2, "reaction_entropy_at_298_K_J_mol_K": 39.7, "ωB97M-V_reaction_free_energy_at_1_bar_kJ_mol": {"100 °C": -195.9, "200 °C": -199.3, "300 °C": -202.6, "400 °C": -205.5}, "paths": [{"whole_spin": "triplet", "tries": 264, "path": "The lowest found. A lower one may exist.", "stages": [{"saddle_between": "the reactants' complex and the products' complex, by descents in DFT", "imaginary_mode_cm-1": "710i", "enthalpy_over_the_free_reactants_at_298_K_kJ_mol": {"ωB97M-V": 36.6, "PW6B95-D3(BJ)": 26.4, "PBE0-D3(BJ)": 27.6, "r²SCAN-D4": 14.3, "CCSD(T)": 38.3, "range": "24.0 kJ/mol, 84% of their mean size", "signs": "agree"}, "of_which_zero_point_kJ_mol": 8.3, "entropy_at_298_K_J_mol_K": -104.3, "parting": ["Mo–F 1.94 Å, order 0.72"], "forming": ["H–F 1.81 Å, order 0.10"], "other_bonds_between_the_two": ["Mo–H 2.03 Å, order 0.42"], "charge_on_the_first_reactants_atoms_e": -0.11, "spin_on_them": 1.46, "structure_Å": "Mo 0.00 0.00 0.00; F -0.31 1.57 -0.88; F 0.44 1.04 1.47; F -1.25 -0.79 1.08; F 1.66 -0.68 -0.03; F -0.24 -1.17 -1.53; H -1.71 -0.21 -1.07"}], "lowest_complexes_found": [{"what": "the products' complex", "enthalpy_over_the_free_reactants_at_298_K_kJ_mol": {"ωB97M-V": -226.8, "PW6B95-D3(BJ)": -217.0, "PBE0-D3(BJ)": -207.7, "r²SCAN-D4": -176.9, "range": "49.9 kJ/mol, 24% of their mean size", "signs": "agree"}, "entropy_at_298_K_J_mol_K": -76.3, "parting": ["Mo–F 2.35 Å, order 0.20"], "forming": ["H–F 0.94 Å, order 0.91"], "charge_on_the_first_reactants_atoms_e": -0.26, "spin_on_them": 2.0}, {"what": "the reactants' complex", "enthalpy_over_the_free_reactants_at_298_K_kJ_mol": {"ωB97M-V": 0.8, "PW6B95-D3(BJ)": 0.6, "PBE0-D3(BJ)": 0.6, "r²SCAN-D4": 0.7, "range": "0.2 kJ/mol, of values near zero", "signs": "too near zero to tell"}, "entropy_at_298_K_J_mol_K": -59.0, "parting": ["Mo–F 1.87 Å, order 0.89"], "forming": ["H–F 3.58 Å, order 0.00"], "charge_on_the_first_reactants_atoms_e": 0.0, "spin_on_them": 1.01}]}], "rates": {"°C": [100, 200, 300, 400], "log10_rate_constant_cm3_per_molecule_and_s": {"ωB97M-V": [-16.8, -15.6, -14.8, -14.2], "PW6B95-D3(BJ)": [-15.4, -14.5, -13.8, -13.4], "PBE0-D3(BJ)": [-15.6, -14.6, -14.0, -13.5], "r²SCAN-D4": [-13.7, -13.1, -12.7, -12.5], "CCSD(T)": [-17.1, -15.8, -14.9, -14.3], "range": [3.4, 2.7, 2.2, 1.8]}, "ωB97M-V_log10_chance_per_collision": [-8.2, -7.0, -6.2, -5.7], "ωB97M-V_limited_at_300_°C_by": "a saddle", "ωB97M-V_tunnelling_factor_at_the_highest_saddle": [1.4, 1.2, 1.1, 1.1]}, "run_times": ["search over shapes, conformers and spins, with the learned potential OrbMol-v2, 3 runs (2 to 6 atoms): 12 to 29 s each on 4 vCPUs (AMD EPYC).", "ωB97X-D3(BJ) relaxations and vibrations, and single points in four functionals, in PySCF, 2 runs (5 to 6 atoms): 743 to 1,001 s each on 16 vCPUs (AMD EPYC).", "ωB97X-D3(BJ) relaxations and vibrations, and single points in four functionals, in PySCF, 2 runs (1 to 2 atoms): 3 to 10 s each on 4 vCPUs (AMD EPYC).", "search for a reaction's path, with the learned potential OrbMol-v2, 2 runs (7 atoms): 128 to 263 s each on 16 vCPUs (AMD EPYC, Intel Xeon).", "ωB97X-D3(BJ) saddle search and vibrations, and single points in four functionals, in PySCF (7 atoms): 1,265 s on 8 vCPUs (Intel Xeon).", "ωB97X-D3(BJ) relaxation of a complex, its vibrations, and single points in four functionals, in PySCF, 2 runs (7 atoms): 502 to 629 s each on 8 vCPUs (Intel Xeon).", "CCSD(T) in a triple-zeta basis, and MP2 in that and a quadruple-zeta one, in PySCF, 2 runs (6 to 7 atoms): 2,412 to 3,067 s each on 16 vCPUs (AMD EPYC).", "CCSD(T) in a triple-zeta basis, and MP2 in that and a quadruple-zeta one, in PySCF, 2 runs (1 to 2 atoms): 2 to 4 s each on 4 vCPUs (AMD EPYC).", "CCSD(T) in a triple-zeta basis, and MP2 in that and a quadruple-zeta one, in PySCF (5 atoms): 1,399 s on 8 vCPUs (AMD EPYC)."]}